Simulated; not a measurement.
{"formula": "RhSi3P3", "space_group": "P2_1", "property": "spontaneous polarisation and its reversal", "method": {"name": "r²SCAN, with a search for a non-polar structure from which the Berry phase could be followed, at 0 K", "program": "The DFT code, with our own scripts for that search", "known_error": "In our tests on eight crystals a second program repeated the reference's energy within about 4 meV per atom, but those references all had sound paths to their crystals, and lay less than 200 meV per atom above them."}, "notes": ["The reference was relaxed with its symmetry held, and is given with its own axes, origin and order of sites.", "The search went on to far references, which take a large shear, or a shift of over 1.2 Å for some atom or 0.56 Å as a root mean square.", "Of six far references that were found, DFT was given only the two that a learned potential, PET-OMat, chose after relaxing each itself. No value here is the potential's.", "References were sought only in the crystal's primitive cell. An antipolar order that needs a larger cell wasn't tried, and could lie far lower, even below the crystal.", "The remaining notes are on the crystal's structure and ground state.", "The gap in r²SCAN is typically 20 to 30% too narrow, by our tests."], "caution": "Some of these results are doubtful; see the notes after them.", "values": {"spontaneous_polarisation_μC_per_cm2": null, "switching_barrier_upper_bound_meV_per_atom": null, "polar_well_depth_upper_bound_meV_per_atom": null, "ideal_switching_field_upper_bound_MV_per_cm": null, "reference_energy_above_the_crystal_meV_per_atom": 388, "reference_structure": {"space_group": "P2_1/m", "cell": {"a": 6.325, "b": 4.952, "c": 14.45, "beta": 90.28}, "sites": [["Rh", "2e", 0.0254, 0.25, 0.1253], ["Rh", "2e", 0.4555, 0.25, 0.6285], ["Si", "2e", 0.3546, 0.25, 0.7865], ["Si", "2e", 0.3896, 0.25, 0.0781], ["Si", "2e", 0.4936, 0.25, 0.3211], ["Si", "2e", 0.8095, 0.25, 0.6862], ["Si", "2e", 0.9001, 0.25, 0.9725], ["Si", "2e", 0.9456, 0.25, 0.4343], ["P", "2e", 0.0817, 0.25, 0.5814], ["P", "2e", 0.1435, 0.25, 0.2884], ["P", "2e", 0.5457, 0.25, 0.9336], ["P", "2e", 0.5868, 0.25, 0.4681], ["P", "2e", 0.6624, 0.25, 0.1837], ["P", "2e", 0.9971, 0.25, 0.8256]]}}, "structure": {"cell": {"a": 6.065, "b": 5.865, "c": 13.061, "beta": 90.02}, "sites": [["Rh", "2a", 0.012, 0, 0.3795], ["Rh", "2a", 0.4849, 0.0705, 0.8796], ["Si", "2a", 0.0626, 0.531, 0.9299], ["Si", "2a", 0.0849, 0.3751, 0.4515], ["Si", "2a", 0.1604, 0.5019, 0.1821], ["Si", "2a", 0.3739, 0.9655, 0.715], ["Si", "2a", 0.3719, 0.9456, 0.4279], ["Si", "2a", 0.4683, 0.9487, 0.1727], ["P", "2a", 0.0305, 0.1123, 0.6747], ["P", "2a", 0.1133, 0.1436, 0.9267], ["P", "2a", 0.1304, 0.1136, 0.2111], ["P", "2a", 0.3589, 0.5785, 0.6814], ["P", "2a", 0.4034, 0.6869, 0.9476], ["P", "2a", 0.4386, 0.5535, 0.4301]], "relaxed_in": "r²SCAN", "starting_structure": "a guess, made by putting other elements into another crystal's structure, and relaxing or resizing it with learned potentials"}, "ground_state": {"method": "r²SCAN", "program": "dft", "energy_above_hull_meV_per_atom": 26, "magnetic_order": "none"}, "notes_on_the_results": {"notes": ["No polarisation or barrier is given. The reference is a non-polar structure halfway to the reversed crystal, but it has no gap, or one under 0.15 eV, in r²SCAN (whose gaps are usually too narrow). Each atom is taken straight to a nearby place of its kind in the reversed copy, so routes on which a group turns far, and most on which layers slide, aren't tried.", "Another reference, in space group P2_1/m, lies 432 meV per atom above the crystal. It gives no polarisation, since it has no gap, or one under 0.15 eV, in r²SCAN (whose gaps are usually too narrow).", "The reference lies so high that it says little of how firmly the crystal is polar, and no depth is given for the polar well.", "A far one, in space group C222_1, lies 427 meV per atom above the crystal. It gives no polarisation, since it has no gap, or one under 0.15 eV, in r²SCAN (whose gaps are usually too narrow).", "The remaining notes are on the crystal's structure and ground state.", "The crystal lies 26 meV per atom above another structure of this formula, one from our own calculations in space group Cm."]}, "run_times": {"this_property": ["r²SCAN relaxation, 9 runs (28 atoms): from 16 s (24 k-points, 10 steps) to 2.0 min (105 k-points, 28 steps) on 16 vCPUs (AMD EPYC), summing to 5.8 min.", "r²SCAN single point, 4 runs (28 atoms): from 21 s (192 k-points) to 43 s (432 k-points) on 16 vCPUs (AMD EPYC), summing to 1.9 min.", "The learned potential PET-OMat, screening of polarisation-switching paths (28 atoms, 6 paths): 52 s on 4 vCPUs (AMD EPYC).", "Together these used 2.1 vCPU-hours."]}}